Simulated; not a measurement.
{"material": "I4/mmm La₂BiO₂(101) on P4₂/nmc ZrO₂(101)", "family": "metals on semiconductors and insulators", "design": {"substrate": "ZrO2 P4_2/nmc", "film": "La2BiO2", "fit": 1}, "method": "One abrupt interface between two stoichiometric slabs in vacuum, at 0 K, with the film strained to the substrate. Indices are on the axes of each space group's standard setting. Each crystal was relaxed beforehand in r²SCAN+rVV10 in VASP. The learned potential PET-MAD ranked its faces and endings, and with D3 chose the arrangement, and but for magnetic metals and some other magnets set the film's thinning and inner displacements and each slab's far face, which DFT holds as they are. r²SCAN+rVV10 in our DFT code (PAW, 480 eV, dipole correction) relaxed up to 6 Å on each side of the interface, and the same atoms of each slab alone, for up to three pairs of endings. The values are those of the pair with the highest work of separation less the cost of its two cuts, which is the potential's less what the bare slabs gain in DFT. Band edges are those of the unstrained bulk crystals in HSE06, plus any spin–orbit shift from r²SCAN in VASP, lined up by the atoms' potentials in each slab's middle, and followed to the interface along any field there.", "check_against_measurements": {"summary": "The barriers were compared with published measurements on 249 pairs, whatever face was measured and with a pair's two barriers related by its measured gap, and were 0.45 eV off for electrons and 0.53 for holes (root mean square), with the largest misses on wide gaps. Their differences between two substrates under one metal beat predicting none, though for electrons only narrowly without the gaps of over 5 eV, but those between two metals on one substrate didn't: they were 0.44 eV off against 0.38, though 70% of those measured at 0.2 eV or more had the right sign. The works were compared with those of 62 pairs, mostly from liquid drops on ceramics or glass and then raised by 28% (the median by which the solid metals' calculated surface energies exceed their liquids' measured surface tensions), and were 0.76 J/m² too high on average, most of all on nitrides, SiC and diamond, and their differences were worse than predicting none (1.04 against 0.54 J/m²). The dipole is unchecked. Where two metals' barriers were calculated to differ by 0.65 eV or more, the measured difference was typically a third of that, so a ranking of metals is the calculation's, and may not hold in real contacts. The 25 electron barriers that were calculated at 0.6 eV or less, with 1.5 eV or more for holes, were 0.5 eV too low on average. About a fifth of the library was added after this comparison: most of its magnets, ordered alloys and semimetals, every crystal of over 24 atoms, and those with Pr, Nd or a noble gas. Eleven electron barriers with those metals, seven of them Cr's, were then 0.77 eV off, or 0.43 without Cr on BN, which was 2.2 eV too low. Three more were stopped unfinished.", "properties": {"electron barrier": {"bar": "missed, with an error in a change of substrate of 0.63 eV, against a bar of 0.40 and 1.31 for predicting no change", "least_change_taken_as_resolved": "0.65 eV"}, "hole barrier": {"bar": "missed, with an error in a change of substrate of 0.80 eV, against a bar of 0.40 and 1.71 for predicting no change", "least_change_taken_as_resolved": "0.8 eV"}}, "failed": {"a barrier's change between two metals on one substrate": "an error of 0.44 eV, against a bar of 0.40 and 0.38 for predicting no change", "work of separation": "an error in a change of 1.04 J/m², against a bar of 0.45 and 0.54 for predicting no change"}}, "known_limit": "Against measurements of liquid metals on crystals with a gap, this method's works of separation did worse than predicting no change. They are those of ideal, clean faces, and can be many times the measured ones, above all on diamond, SiC and nitrides.", "warnings": ["Nothing tests how far the two crystals would react in time, or whether this interface could be grown. Other faces, endings or oxygen contents can give very different values."], "caution": "Some of these results are doubtful; see the notes after them.", "substrate": {"formula": "ZrO2", "space_group": "P4_2/nmc", "lattice_lengths_A": [3.596, 3.596, 5.201], "face": "(101)", "cells_in_the_ending": 1, "outer_planes_before_relaxing": "O₂, Zr₂ at 0.9 Å, O₂ at 1.6 Å, O₂ at 3.1 Å", "on_the_relaxed_bare_face": "each element's outermost atom lies at a depth of 0.0 Å for O and 0.8 Å for Zr", "hse06_gap_eV": 5.69, "r2scan_rvv10_gap_without_spin_orbit_coupling_eV": 4.58, "spin_orbit_coupling_included": true, "bare_ionisation_energy_eV": 8.26, "bare_electron_affinity_eV": 2.57}, "film": {"formula": "La2BiO2", "space_group": "I4/mmm", "lattice_lengths_A": [4.058, 4.058, 14.129], "face": "(101)", "cells_in_the_ending": 1, "outer_planes_before_relaxing": "O, La at 0.3 Å, La at 1.6 Å, O at 2.0 Å", "on_the_relaxed_bare_face": "each element's outermost atom lies at a depth of 0.0 Å for O, 0.4 Å for La and 2.6 Å for Bi", "note": "The lattice lengths are the unstrained crystal's, and the bare levels the strained film's.", "bare_work_function_eV": 1.82}, "fit": "3 cells of La₂BiO₂(101) on 4 of ZrO₂(101), with [13-1] along [1-2-1], in 90.9 Å² and 213 atoms; the film is strained by +3.9% and −2.2% in the plane and −1.2% along its normal", "values": {"electron_barrier_eV": 1.0, "hole_barrier_eV": 4.69, "work_of_separation_J_per_m2": 1.12, "shortest_distance_across_A": 1.93, "interface_dipole_eV": -1.75}, "standard_errors": {}, "definitions": {"electron_barrier_eV": "The substrate's conduction edge less the Fermi level.", "hole_barrier_eV": "The Fermi level less the substrate's valence edge.", "work_of_separation_J_per_m2": "The energy to part the interface into two relaxed slabs, with the film still strained.", "shortest_distance_across_A": "The shortest distance between an atom of the substrate and one of the film.", "interface_dipole_eV": "How far joining raises the film's levels against the substrate's, from where a common vacuum level puts them."}, "search": ["the learned potential PET-MAD, with D3's dispersion, relaxed 32 placings of 2 pairs of endings, and has a work of separation of 1.30 J/m² for this one", "ZrO₂ ends, before relaxing and in one cell of its face, in O₂, Zr₂ at 0.9 Å, O₂ at 1.6 Å, O₂ at 3.1 Å", "La₂BiO₂ ends, before relaxing and in one cell of its face, in O, La at 0.3 Å, La at 1.6 Å, O at 2.0 Å"], "other_endings": ["in the same DFT with La₂BiO₂ ending in Bi, O at 1.0 Å, La at 1.3 Å, La at 2.6 Å, which ranks 0.31 J/m² behind: electron barrier 1.62 eV, hole barrier 4.07 eV, dipole −0.97 eV and work of separation 0.82 J/m², with a bare work function of 3.22 eV for La₂BiO₂ and O–Zr nearest across (its joined cell's furthest atom, of Bi, moved 1.07 Å; less sure, for a slab that may have changed form)"], "bonding": "shortest distance across 1.93 Å (O–Zr, the film's atom first); contacts within 1.17 times their covalent radii and 0.7 Å of both atoms' shortest: O–Zr 3.3 per nm² at 1.93–2.24 Å, La–O 5.5 per nm² at 2.34–2.86 Å", "structure": {"cell_A": [[7.192, 6.323, 0.0], [-7.192, 6.323, 0.0], [0.0, 0.0, 44.8]], "symbols": "O O Zr Zr O O O O Zr Zr O O O O Zr Zr O O O O Zr Zr O O O O Zr Zr O O O O Zr Zr O O O O Zr Zr O O O O Zr Zr O O O O Zr Zr O O O O Zr Zr O O O O Zr Zr O O O O Zr Zr O O O O Zr Zr O O O O Zr Zr O O O O Zr Zr O O O O Zr Zr O O O O Zr Zr O O O O Zr Zr O O O O Zr Zr O O O O Zr Zr O O O O Zr Zr O O O O Zr Zr O O O O Zr Zr O O O O Zr Zr O O O O Zr Zr O O O O Zr Zr O O O O Zr Zr O O O O Zr Zr O O Bi O La La O Bi O La La O Bi O La La O Bi O La La O Bi O La La O Bi O La La O Bi O La La O Bi O La La O Bi O La La O", "substrate_atoms": 168, "positions_from_the_learned_potential_A": [[5.37, 5.76, 6.92], [-3.59, 8.58, 7.13], [3.61, 4.58, 7.86], [-1.8, 7.64, 7.75], [-1.79, 10.02, 8.43], [-3.6, 6.44, 8.69], [-1.8, 7.86, 9.83], [3.6, 4.3, 10.1], [-3.59, 6.61, 10.74], [-1.8, 9.74, 10.69], [5.4, 5.74, 11.32], [-3.6, 8.49, 11.6], [-1.8, 9.93, 12.78], [-3.6, 6.35, 13.07], [-3.6, 8.65, 13.67], [5.39, 5.49, 13.67], [-1.8, 7.79, 14.26], [3.6, 4.21, 14.55], [5.39, 5.66, 15.74], [-3.6, 8.39, 16.03], [3.6, 4.37, 16.62], [-1.8, 7.53, 16.62], [-1.8, 9.84, 17.22], [3.6, 6.25, 17.51], [-1.8, 7.7, 18.7], [3.6, 4.11, 18.99], [-3.6, 6.42, 19.58], [-1.8, 9.58, 19.58], [5.39, 5.56, 20.17], [-3.6, 8.3, 20.47], [-1.8, 9.72, 21.72], [3.58, 6.13, 22.03], [-3.6, 8.46, 22.49], [5.39, 5.3, 22.46], [-1.82, 7.66, 23.37], [3.46, 3.93, 23.59], [5.51, 5.38, 24.46], [-3.45, 8.15, 25.62], [3.52, 4.23, 25.61], [-1.74, 6.99, 25.47], [-1.81, 10.01, 26.51], [3.89, 6.21, 26.2], [1.78, 5.76, 6.92], [0.0, 2.26, 7.13], [0.02, 4.58, 7.86], [-5.4, 7.64, 7.75], [1.8, 3.7, 8.43], [-0.01, 0.11, 8.69], [-5.4, 7.86, 9.83], [0.0, 4.3, 10.1], [0.0, 0.29, 10.74], [1.8, 3.41, 10.69], [1.8, 5.74, 11.32], [-0.0, 2.17, 11.6], [1.8, 3.61, 12.78], [-0.0, 0.02, 13.07], [-0.0, 2.33, 13.67], [1.8, 5.49, 13.67], [-5.39, 7.79, 14.26], [-0.0, 4.21, 14.55], [1.8, 5.66, 15.74], [-0.0, 2.07, 16.03], [-0.0, 4.37, 16.62], [-5.39, 7.53, 16.62], [1.8, 3.52, 17.22], [-0.0, 6.25, 17.51], [-5.39, 7.7, 18.7], [-0.0, 4.11, 18.99], [-0.0, 0.09, 19.58], [1.8, 3.26, 19.58], [1.8, 5.56, 20.17], [-0.0, 1.97, 20.47], [1.83, 3.43, 21.67], [-0.04, 6.21, 21.99], [0.09, 2.16, 22.52], [1.75, 5.33, 22.67], [-5.32, 7.66, 23.23], [0.1, 4.05, 23.38], [1.68, 5.57, 24.83], [-0.02, 1.97, 24.84], [-0.04, 4.12, 25.47], [-5.51, 7.42, 25.74], [1.71, 3.29, 26.07], [-0.49, 5.64, 26.76], [-5.41, 5.76, 6.92], [0.0, 8.58, 7.13], [0.02, 10.9, 7.86], [1.79, 7.64, 7.75], [1.8, 10.02, 8.43], [-0.01, 6.44, 8.69], [1.79, 7.86, 9.83], [0.0, 10.62, 10.1], [0.0, 6.61, 10.74], [1.8, 9.74, 10.69], [-5.39, 5.74, 11.32], [-0.0, 8.49, 11.6], [1.8, 9.93, 12.78], [-0.0, 6.35, 13.07], [-0.0, 8.65, 13.67], [-5.39, 5.49, 13.67], [1.8, 7.79, 14.26], [-0.0, 10.53, 14.55], [-5.39, 5.66, 15.74], [-0.0, 8.39, 16.03], [-0.0, 10.7, 16.62], [1.8, 7.53, 16.62], [1.8, 9.84, 17.22], [-0.0, 12.57, 17.51], [1.8, 7.7, 18.7], [-0.0, 10.44, 18.99], [-0.0, 6.42, 19.58], [1.8, 9.58, 19.58], [-5.39, 5.56, 20.17], [-0.0, 8.3, 20.47], [1.76, 9.74, 21.66], [0.02, 12.49, 22.03], [-0.0, 8.44, 22.51], [-5.37, 5.3, 22.6], [1.75, 7.58, 23.13], [0.19, 10.22, 23.57], [-5.23, 5.58, 24.72], [-0.04, 8.09, 25.38], [-0.09, 10.59, 25.58], [1.91, 7.49, 25.78], [1.77, 9.77, 26.24], [7.01, 6.21, 26.39], [-1.82, 5.76, 6.92], [3.6, 8.58, 7.13], [-3.58, 4.58, 7.86], [5.39, 7.64, 7.75], [-1.79, 3.7, 8.43], [3.59, 6.44, 8.69], [5.39, 7.86, 9.83], [-3.59, 4.3, 10.1], [3.6, 6.61, 10.74], [-1.8, 3.41, 10.69], [-1.8, 5.74, 11.32], [3.59, 8.49, 11.6], [-1.8, 3.61, 12.78], [3.6, 6.35, 13.07], [3.6, 8.65, 13.67], [-1.8, 5.49, 13.67], [5.39, 7.79, 14.26], [-3.6, 4.21, 14.55], [-1.8, 5.66, 15.74], [3.6, 8.39, 16.03], [-3.6, 4.37, 16.62], [5.39, 7.53, 16.62], [-1.8, 3.52, 17.22], [-3.6, 6.25, 17.51], [5.39, 7.7, 18.7], [-3.6, 4.11, 18.99], [3.6, 6.42, 19.58], [-1.8, 3.26, 19.58], [-1.8, 5.56, 20.17], [3.6, 8.3, 20.47], [-1.77, 3.4, 21.67], [-3.58, 6.23, 21.97], [3.5, 8.46, 22.5], [-1.81, 5.26, 22.42], [5.37, 7.64, 23.14], [-3.68, 4.05, 23.31], [-1.81, 5.24, 24.5], [3.56, 8.35, 24.85], [-3.68, 4.15, 25.37], [5.41, 7.32, 25.21], [-1.86, 3.18, 26.37], [-3.19, 5.69, 26.68], [-3.07, 6.48, 37.88], [0.59, 2.27, 37.73], [-0.35, 8.6, 37.6], [2.17, 2.27, 36.09], [-6.16, 6.49, 35.74], [-2.29, 6.49, 34.99], [1.53, 2.27, 33.77], [-6.76, 6.49, 33.5], [-3.91, 8.57, 32.24], [-5.02, 6.44, 31.88], [-1.13, 6.85, 30.65], [-4.59, 8.6, 30.02], [-5.78, 6.44, 29.66], [-3.13, 8.55, 28.23], [-5.14, 7.36, 27.68], [4.12, 4.38, 37.88], [0.59, 6.48, 37.73], [6.84, 6.49, 37.6], [2.17, 6.49, 36.09], [1.03, 4.38, 35.74], [4.9, 4.38, 34.99], [1.53, 6.48, 33.77], [0.43, 4.39, 33.5], [3.32, 6.5, 32.3], [2.18, 4.37, 31.94], [-1.09, 10.35, 30.68], [2.74, 6.4, 30.09], [1.54, 4.38, 29.74], [4.34, 6.23, 28.48], [3.18, 4.31, 28.06], [4.12, 8.59, 37.88], [0.59, 10.7, 37.73], [-0.35, 4.38, 37.6], [2.17, 10.7, 36.09], [1.03, 8.6, 35.74], [-2.29, 2.27, 34.99], [1.53, 10.7, 33.77], [0.43, 8.6, 33.5], [-3.91, 4.39, 32.19], [2.24, 8.63, 31.9], [-1.21, 2.23, 30.62], [-4.31, 4.47, 29.69], [1.72, 8.65, 29.6], [-2.19, 4.59, 28.4], [2.25, 7.49, 27.7]], "relaxed_positions_A": [[5.37, 5.76, 6.92], [-3.59, 8.58, 7.13], [3.61, 4.58, 7.86], [-1.8, 7.64, 7.75], [-1.79, 10.02, 8.43], [-3.6, 6.44, 8.69], [-1.8, 7.86, 9.83], [3.6, 4.3, 10.1], [-3.59, 6.61, 10.74], [-1.8, 9.74, 10.69], [5.4, 5.74, 11.32], [-3.6, 8.49, 11.6], [-1.8, 9.93, 12.78], [-3.6, 6.35, 13.07], [-3.6, 8.65, 13.67], [5.39, 5.49, 13.67], [-1.8, 7.79, 14.26], [3.6, 4.21, 14.55], [5.39, 5.66, 15.74], [-3.6, 8.39, 16.03], [3.6, 4.37, 16.62], [-1.8, 7.53, 16.62], [-1.8, 9.84, 17.22], [3.6, 6.25, 17.51], [-1.8, 7.7, 18.7], [3.6, 4.11, 18.99], [-3.6, 6.42, 19.58], [-1.8, 9.58, 19.58], [5.39, 5.56, 20.17], [-3.6, 8.3, 20.47], [-1.79, 9.72, 21.69], [3.61, 6.09, 21.98], [-3.61, 8.49, 22.5], [5.41, 5.29, 22.5], [-1.86, 7.62, 23.3], [3.48, 3.9, 23.6], [5.48, 5.4, 24.49], [-3.49, 8.15, 25.58], [3.52, 4.21, 25.71], [-1.72, 7.05, 25.44], [-1.72, 9.85, 26.43], [3.92, 6.21, 26.27], [1.78, 5.76, 6.92], [0.0, 2.26, 7.13], [0.02, 4.58, 7.86], [-5.4, 7.64, 7.75], [1.8, 3.7, 8.43], [-0.01, 0.11, 8.69], [-5.4, 7.86, 9.83], [0.0, 4.3, 10.1], [0.0, 0.29, 10.74], [1.8, 3.41, 10.69], [1.8, 5.74, 11.32], [-0.0, 2.17, 11.6], [1.8, 3.61, 12.78], [0.0, 0.02, 13.07], [0.0, 2.33, 13.67], [1.8, 5.49, 13.67], [-5.39, 7.79, 14.26], [0.0, 4.21, 14.55], [1.8, 5.66, 15.74], [0.0, 2.07, 16.03], [0.0, 4.37, 16.62], [-5.39, 7.53, 16.62], [1.8, 3.52, 17.22], [0.0, 6.25, 17.51], [-5.39, 7.7, 18.7], [0.0, 4.11, 18.99], [0.0, 0.09, 19.58], [1.8, 3.26, 19.58], [1.8, 5.56, 20.17], [0.0, 1.97, 20.47], [1.81, 3.44, 21.65], [-0.04, 6.18, 21.97], [0.08, 2.16, 22.55], [1.79, 5.32, 22.7], [-5.33, 7.61, 23.12], [0.09, 4.06, 23.4], [1.79, 5.56, 24.79], [-0.01, 1.9, 24.78], [-0.09, 4.16, 25.47], [-5.5, 7.44, 25.81], [1.64, 3.29, 26.07], [-0.34, 5.86, 26.55], [-5.41, 5.76, 6.92], [0.0, 8.58, 7.13], [0.02, 10.9, 7.86], [1.79, 7.64, 7.75], [1.8, 10.02, 8.43], [-0.01, 6.44, 8.69], [1.79, 7.86, 9.83], [0.0, 10.62, 10.1], [0.0, 6.61, 10.74], [1.8, 9.74, 10.69], [-5.39, 5.74, 11.32], [-0.0, 8.49, 11.6], [1.8, 9.93, 12.78], [0.0, 6.35, 13.07], [0.0, 8.65, 13.67], [-5.39, 5.49, 13.67], [1.8, 7.79, 14.26], [0.0, 10.53, 14.55], [-5.39, 5.66, 15.74], [0.0, 8.39, 16.03], [0.0, 10.7, 16.62], [1.8, 7.53, 16.62], [1.8, 9.84, 17.22], [0.0, 12.57, 17.51], [1.8, 7.7, 18.7], [0.0, 10.44, 18.99], [0.0, 6.42, 19.58], [1.8, 9.58, 19.58], [-5.39, 5.56, 20.17], [0.0, 8.3, 20.47], [1.76, 9.75, 21.64], [0.01, 12.49, 21.98], [0.01, 8.45, 22.58], [-5.37, 5.33, 22.61], [1.78, 7.54, 23.02], [0.16, 10.31, 23.51], [-5.22, 5.61, 24.72], [0.02, 8.08, 25.03], [-0.08, 10.64, 25.57], [1.87, 7.46, 25.79], [1.74, 9.77, 26.19], [6.99, 6.21, 26.42], [-1.82, 5.76, 6.92], [3.6, 8.58, 7.13], [-3.58, 4.58, 7.86], [5.39, 7.64, 7.75], [-1.79, 3.7, 8.43], [3.59, 6.44, 8.69], [5.39, 7.86, 9.83], [-3.59, 4.3, 10.1], [3.6, 6.61, 10.74], [-1.8, 3.41, 10.69], [-1.8, 5.74, 11.32], [3.59, 8.49, 11.6], [-1.8, 3.61, 12.78], [3.6, 6.35, 13.07], [3.6, 8.65, 13.67], [-1.8, 5.49, 13.67], [5.39, 7.79, 14.26], [-3.6, 4.21, 14.55], [-1.8, 5.66, 15.74], [3.6, 8.39, 16.03], [-3.6, 4.37, 16.62], [5.39, 7.53, 16.62], [-1.8, 3.52, 17.22], [-3.6, 6.25, 17.51], [5.39, 7.7, 18.7], [-3.6, 4.11, 18.99], [3.6, 6.42, 19.58], [-1.8, 3.26, 19.58], [-1.8, 5.56, 20.17], [3.6, 8.3, 20.47], [-1.78, 3.41, 21.65], [-3.58, 6.18, 21.91], [3.52, 8.47, 22.52], [-1.81, 5.28, 22.42], [5.36, 7.63, 23.13], [-3.69, 4.05, 23.33], [-1.85, 5.28, 24.49], [3.53, 8.32, 24.84], [-3.69, 4.17, 25.39], [5.4, 7.35, 25.25], [-1.83, 3.17, 26.28], [-3.12, 5.68, 26.69], [-3.29, 6.38, 37.83], [0.37, 2.16, 37.67], [-0.57, 8.49, 37.54], [1.95, 2.17, 36.03], [-6.38, 6.38, 35.69], [-2.51, 6.38, 34.93], [1.31, 2.16, 33.71], [-6.98, 6.39, 33.45], [-4.05, 8.48, 32.28], [-5.18, 6.35, 31.83], [-1.31, 6.46, 30.73], [-4.65, 8.53, 30.01], [-5.93, 6.39, 29.66], [-3.06, 8.48, 28.39], [-5.12, 7.32, 27.7], [3.9, 4.27, 37.83], [0.37, 6.38, 37.67], [6.62, 6.38, 37.54], [1.95, 6.38, 36.03], [0.81, 4.27, 35.69], [4.68, 4.27, 34.93], [1.31, 6.38, 33.71], [0.21, 4.28, 33.45], [3.15, 6.37, 32.32], [2.01, 4.27, 31.88], [-1.29, 10.52, 30.74], [2.56, 6.32, 30.05], [1.43, 4.26, 29.7], [4.27, 6.24, 28.58], [3.21, 4.21, 27.93], [3.9, 8.48, 37.83], [0.37, 10.59, 37.67], [-0.57, 4.27, 37.54], [1.95, 10.6, 36.03], [0.81, 8.49, 35.69], [-2.51, 2.17, 34.93], [1.31, 10.59, 33.71], [0.21, 8.5, 33.45], [-4.08, 4.29, 32.23], [2.05, 8.52, 31.85], [-1.32, 2.15, 30.69], [-4.56, 4.3, 29.66], [1.38, 8.48, 29.67], [-2.55, 4.41, 28.58], [2.17, 7.54, 27.69]], "largest_force_eV_per_A": 0.079}, "notes_on_the_results": {"warnings": ["The joined cell has rearranged, moving an atom of O in La₂BiO₂ by 1.4 Å, and another search could end elsewhere.", "The crystals have begun to react or mix, and the values include that. These atoms have lost at least half of their shortest bonds to their own crystal, and are bonded to the other: 1 La of La₂BiO₂ (from O to O)."]}, "run_times": ["structure search with the learned potential PET-MAD and D3 (213 atoms): 614 s on 16 vCPUs (Intel Xeon).", "r²SCAN+rVV10 potentials and edges of a bulk crystal in our DFT code (6 atoms): 4 s on 16 vCPUs (AMD EPYC).", "HSE06 band edges of a bulk crystal in our DFT code (6 atoms): 6 s on 16 vCPUs (AMD EPYC).", "r²SCAN+rVV10 relaxation of a slab in our DFT code, 5 runs (45 to 213 atoms): 70 to 1,675 s each on 16 vCPUs (AMD EPYC, Intel Xeon).", "r²SCAN+rVV10 single point of a slab in our DFT code, 2 runs (213 atoms): 347 to 513 s each on 60 vCPUs (Intel Xeon).", "r²SCAN+rVV10 single point of a slab in our DFT code, 3 runs (45 to 168 atoms): 74 to 470 s each on 16 vCPUs (Intel Xeon)."]}